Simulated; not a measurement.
{"reaction": "InCl3 + AlH(CH3)2 → InHCl2 + Al(CH3)2Cl", "what": "Exchange of ligands in the gas: Cl on In changes places with H on the Al of AlH(CH3)2.", "about": "One reaction of two uncharged molecules in the gas. The first is a precursor for atomic layer or chemical vapour deposition, a fragment of one or the product of its earlier exchanges, and the other a co-reactant, etchant, by-product or radical that it may meet. Such reactions run where doses overlap, and are only analogues of those on a surface. The reaction was listed by rule, so the same pair may react faster in another way, and its molecules may never have been made. Each is taken as a monomer, though some, such as BH3 and many of Al's, dimerise. Formulas show which atoms are joined, and no multiple bonds.", "method": {"program": "PySCF 2.15.1, in Gaussian basis sets with density fitting. Elements beyond Kr have scalar-relativistic core potentials, and lighter ones no relativity.", "search": "The learned potential OrbMol-v2 searched each molecule's shapes, conformers and spins. It sought the path from random guesses with the bonds half made, and by drawing the free molecules together, and followed each saddle down on both sides. Isomers of one complex are taken to interconvert freely.", "structures": "The lowest few forms of each molecule and the lowest path's saddles were relaxed in ωB97X-D3(BJ), in def2-TZVP with def2-SVP on C and H. So were that path's intermediates, and the reactants' complex and the deepest one where the potential binds them by over 34 kJ/mol, in one whole spin. That functional also gave the harmonic vibrations (by finite differences), the dipoles, the Mayer bond orders and the Hirshfeld charges, whose free atoms are spherical, spin-restricted Hartree–Fock ones.", "energies": "Single points on those structures in def2-TZVPD, with no counterpoise correction. ωB97M-V is the main method, and each molecule has the spin that is lowest in it. Open shells are unrestricted, and so is a singlet saddle, pair's complex or molecule with a partly filled d shell, where ωB97X-D3(BJ) finds that lower. Those states were tested for stability only in that functional, from which the others start. The d⁰ molecules of Cr, Ru and Os were tested too, unless a doubt says otherwise, but are taken as open shells only where all four functionals prefer that by 8 kJ/mol or more, since exact exchange favours it. Other singlet molecules are restricted and untested. r²SCAN has no exact exchange, and usually puts barriers too low. Spin–orbit coupling is left out, but for the levels of free O, OH and halogen atoms, which are from separate first-order PBE0 runs in our DFT code.", "CCSD(T)": "On restricted Hartree–Fock orbitals with a frozen core, in def2-TZVPP, plus MP2's change on going to def2-QZVPP. It isn't extrapolated to a complete basis. Transition metals' outer s and p shells, and the d shells of Ga to Br and In to I, are correlated in these valence bases with no counterpoise correction, which overbinds their saddles and complexes (by up to 26 kJ/mol, or 39%, in a few tests in MP2).", "thermal_terms": "Ideal gases at 1 bar, of rigid rotors with unscaled harmonic vibrations, each in one conformer. The entropy of modes under about 100 cm⁻¹ is damped by Grimme's formula. All the methods share these terms.", "rates": "Transition-state theory from the free reactants over each saddle, with Eckart's tunnelling. That is in series with their meeting, as hard spheres 5 Å across, and with the products' parting, by detailed balance with such a meeting (or for a single product, with its falling apart at kT/h). They're forward rates, in the limit of high pressure, with any complex in a steady state. An error of 10 kJ/mol changes one eightfold at 300 °C. The shared entropies' error can be tenfold too, and isn't in the spread."}, "known_errors": ["Against measurements on small molecules, ωB97M-V missed three of our five marks. Its reaction enthalpies are off by 7 kJ/mol on average (8%) in 27 cases with no transition metal, which passed, and by 20 (24%) in 14 with one, which missed. Its 16 rates of abstraction are off threefold on average, which passed. Its 12 other rates are off twentyfold, and their changes between like cases by 106%, which missed. The worst are its only two of transition metals: Ti(NMe2)4 with NH3 is ten million times too slow, for no known reason, and Fe(CO)4 with H2, which changes spin, 20,000 times too fast. Its 20 activation energies are off by 7 kJ/mol (42%), which missed. In that order CCSD(T), which lacks that Ti case, is off by 6%, 16%, elevenfold, eightfold and 21%. Four more cases have no calculated rate. Nearly all the rates are of silanes and germanes, and none is of Mo, W, Ru, Rh or Ir, nor of an exchange between centres, a silylation, an addition to an oxo or a transfer of O.", "In 47 random cases with a rate, most of them small, a separate search from other random starts gave one over ten times higher in 1 (2%), by 300,000 times, and over ten times lower in 2.", "DFT refines only the potential's lowest saddle for a stage, unless that fails. "], "molecules": {"InCl3": {"spin": "singlet", "reacting_bonds": ["In–Cl 2.28 Å, order 1.06"], "charges_e": ["In +0.67"], "dipole_D": 0.01, "symmetry_number": 6}, "AlH(CH3)2": {"spin": "singlet", "reacting_bonds": ["Al–H 1.59 Å, order 0.94"], "charges_e": ["Al +0.55"], "dipole_D": 0.75, "symmetry_number": 2}, "InHCl2": {"spin": "singlet", "reacting_bonds": ["In–H 1.69 Å, order 0.95"], "charges_e": ["In +0.62"], "dipole_D": 2.61, "symmetry_number": 2}, "Al(CH3)2Cl": {"spin": "singlet", "reacting_bonds": ["Al–Cl 2.11 Å, order 1.14"], "charges_e": ["Al +0.58"], "dipole_D": 2.18, "symmetry_number": 2}}, "reaction_enthalpy_at_298_K_kJ_mol": {"ωB97M-V": -86.4, "PW6B95-D3(BJ)": -83.6, "PBE0-D3(BJ)": -85.1, "r²SCAN-D4": -87.9, "CCSD(T)": -81.5, "range": "6.4 kJ/mol, 8% of their mean size", "signs": "agree"}, "of_which_zero_point_kJ_mol": 1.2, "reaction_entropy_at_298_K_J_mol_K": 8.0, "ωB97M-V_reaction_free_energy_at_1_bar_kJ_mol": {"100 °C": -89.7, "200 °C": -91.0, "300 °C": -92.4, "400 °C": -93.9}, "paths": [{"whole_spin": "singlet", "tries": 64, "path": "The lowest found. A lower one may exist.", "stages": [{"no_barrier": "On the potential the free reactants can fall together into an intermediate with both the old and the new bonds with no barrier. ωB97X-D3(BJ) single points at 23 places on that approach, from +1 to -181 kJ/mol over those molecules in their lowest spins, show none over 4 kJ/mol, though one between two of them wouldn't show, and that functional and basis tend to bind more than ωB97M-V does."}, {"no_barrier": "On the potential the free products can fall together into an intermediate with both the old and the new bonds with no barrier. ωB97X-D3(BJ) single points at 22 places on that approach, from +1 to -102 kJ/mol over those molecules in their lowest spins, show none over 4 kJ/mol, though one between two of them wouldn't show, and that functional and basis tend to bind more than ωB97M-V does."}], "lowest_complexes_found": [{"what": "the products' complex", "enthalpy_over_the_free_reactants_at_298_K_kJ_mol": {"ωB97M-V": -212.7, "PW6B95-D3(BJ)": -209.0, "PBE0-D3(BJ)": -211.8, "r²SCAN-D4": -215.4, "range": "6.4 kJ/mol, 3% of their mean size", "signs": "agree"}, "entropy_at_298_K_J_mol_K": -172.9, "parting": ["In–Cl 2.49 Å, order 0.51", "Al–H 4.66 Å, order 0.00"], "forming": ["In–H 1.69 Å, order 0.95", "Al–Cl 2.31 Å, order 0.63"], "other_bonds_between_the_two": ["Cl–Al 2.32 Å, order 0.63"], "charge_on_the_first_reactants_atoms_e": 0.02}, {"what": "an intermediate with both the old and the new bonds", "enthalpy_over_the_free_reactants_at_298_K_kJ_mol": {"ωB97M-V": -148.3, "PW6B95-D3(BJ)": -149.3, "PBE0-D3(BJ)": -153.3, "r²SCAN-D4": -154.9, "range": "6.6 kJ/mol, 4% of their mean size", "signs": "agree"}, "entropy_at_298_K_J_mol_K": -162.8, "parting": ["In–Cl 2.51 Å, order 0.47", "Al–H 1.83 Å, order 0.40"], "forming": ["In–H 1.81 Å, order 0.52", "Al–Cl 2.29 Å, order 0.69"], "other_bonds_between_the_two": ["In–Al 2.95 Å, order 0.17"], "charge_on_the_first_reactants_atoms_e": -0.05}, {"what": "the reactants' complex", "enthalpy_over_the_free_reactants_at_298_K_kJ_mol": {"ωB97M-V": -104.0, "PW6B95-D3(BJ)": -102.1, "PBE0-D3(BJ)": -106.1, "r²SCAN-D4": -108.0, "range": "5.9 kJ/mol, 6% of their mean size", "signs": "agree"}, "entropy_at_298_K_J_mol_K": -170.8, "parting": ["In–Cl 2.49 Å, order 0.47", "Al–H 1.58 Å, order 0.97"], "forming": ["In–H 3.69 Å, order 0.00", "Al–Cl 2.28 Å, order 0.70"], "other_bonds_between_the_two": ["In–C 2.25 Å, order 0.63"], "charge_on_the_first_reactants_atoms_e": -0.07}]}], "rates": {"no_saddle": "The methods enter only by the reaction's free energy, so their agreement says nothing of the rate's error.", "°C": [100, 200, 300, 400], "log10_rate_constant_cm3_per_molecule_and_s": {"hard spheres": [-9.5, -9.4, -9.4, -9.4]}, "ωB97M-V_log10_chance_per_collision": [0.0, 0.0, 0.0, 0.0], "ωB97M-V_limited_at_300_°C_by": "the reactants' meeting, so this is only a ceiling, and the need to line up can make the real rate far lower"}, "run_times": ["search over shapes, conformers and spins, with the learned potential OrbMol-v2, 4 runs (4 to 10 atoms): 13 to 28 s each on 4 vCPUs (AMD EPYC).", "ωB97X-D3(BJ) relaxations and vibrations, and single points in four functionals, in PySCF (4 atoms): 74 s on 8 vCPUs (AMD EPYC).", "ωB97X-D3(BJ) relaxations and vibrations, and single points in four functionals, in PySCF, 3 runs (4 to 10 atoms): 68 to 141 s each on 4 vCPUs (AMD EPYC).", "search for a reaction's path, with the learned potential OrbMol-v2 (14 atoms): 273 s on 16 vCPUs (AMD EPYC).", "ωB97X-D3(BJ) single points along a path, in PySCF, 2 runs (14 atoms): 243 to 319 s each on 8 vCPUs (AMD EPYC, Intel Xeon).", "ωB97X-D3(BJ) relaxation of a complex, its vibrations, and single points in four functionals, in PySCF, 3 runs (14 atoms): 669 to 1,013 s each on 8 vCPUs (AMD EPYC).", "CCSD(T) in a triple-zeta basis, and MP2 in that and a quadruple-zeta one, in PySCF, 2 runs (4 to 10 atoms): 120 to 167 s each on 8 vCPUs (AMD EPYC).", "CCSD(T) in a triple-zeta basis, and MP2 in that and a quadruple-zeta one, in PySCF, 2 runs (4 to 10 atoms): 58 to 158 s each on 4 vCPUs (AMD EPYC)."]}